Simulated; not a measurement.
{"series": "Pairs of an interstitial H with a defect on a site of Zr in monoclinic ZrO2, at the charge -1", "what_changes": "the partner", "about": "These values are gathered from the members' own records, and the series may have further members that aren't given here. A pair of members is compared in the methods that have both. The methods disagree on it if two put it in opposite orders, each by more than any stated margin, and it's otherwise too close to tell if one is within that margin. Signs are counted likewise. A percentage is null where the mean size is within the margin. Agreement between methods doesn't show that they're right.", "quantities": [{"quantity": "the relaxation volume with the Fermi level tied to the valence band's edge, in Å³", "methods_and_checks": ["Plane-wave PAW DFT, from supercells' stresses, with each method on its own lattice. Against measurements, and as a share of their mean size, HSE06 missed the volumes of 12 dopants in Si, Ge, GaAs and diamond by 20% on average, the pressure shifts of 16 levels in Si, Ge, GaAs and InP by 19%, and the traceless dipoles of 6 defects in Si and diamond by 26%, with every clear sign right. Most of those levels' shifts are largely the band's own. No other host was checked, and so no oxide or nitride."], "members": [{"member": "Ca on a site of Zr", "HSE06": 7.6, "DD-r²SCAN": 8.9, "r²SCAN": 8.8}, {"member": "Mg on a site of Zr", "HSE06": 0.5, "DD-r²SCAN": 1.7, "r²SCAN": 1.6}, {"member": "Nb on a site of Zr", "HSE06": -0.2, "DD-r²SCAN": 1.1, "r²SCAN": 1.2}, {"member": "Si on a site of Zr", "HSE06": 8.0, "DD-r²SCAN": 10.7, "r²SCAN": 10.6}, {"member": "Sr on a site of Zr", "HSE06": 16.2, "DD-r²SCAN": 17.8, "r²SCAN": 17.9}, {"member": "Ta on a site of Zr", "HSE06": -0.5, "DD-r²SCAN": 0.8, "r²SCAN": 0.3}], "agreement": {"margin": 0.7, "all methods": {"on_each_member's_sign": {"agree": 3, "disagree": 0, "too_close_to_tell": 3}, "on_each_pair's_order": {"agree": 12, "disagree": 0, "too_close_to_tell": 3}}, "DD-r²SCAN against HSE06": {"on_each_member's_sign": {"agree": 3, "disagree": 0, "too_close_to_tell": 3}, "on_each_pair's_order": {"agree": 12, "disagree": 0, "too_close_to_tell": 3}, "mean_difference": 1.57, "mean_absolute_difference_as_percent_of_the_mean_size": 28.5, "mean_absolute_difference_in_changes_between_members_as_percent_of_their_mean_size": 7.3}, "r²SCAN against HSE06": {"on_each_member's_sign": {"agree": 3, "disagree": 0, "too_close_to_tell": 3}, "on_each_pair's_order": {"agree": 12, "disagree": 0, "too_close_to_tell": 3}, "mean_difference": 1.47, "mean_absolute_difference_as_percent_of_the_mean_size": 26.7, "mean_absolute_difference_in_changes_between_members_as_percent_of_their_mean_size": 9.5}}}]}